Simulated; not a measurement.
{"series": "Adsorption of the hydrides of Ge, As, Se and Br on Si(100)-(2×1), with one NH₂ and one H on each dimer, and every NH₂ on the same side of the row", "what_changes": "the element", "about": "These values are gathered from the members' own records, and the series may have further members that aren't given here. A pair of members is compared in the methods that have both. The methods disagree on it if two put it in opposite orders, each by more than any stated margin, and it's otherwise too close to tell if one is within that margin. Signs are counted likewise. A percentage is null where the mean size is within the margin. Agreement between methods doesn't show that they're right.", "quantities": [{"quantity": "adsorption energy, in eV", "methods_and_checks": ["Plane-wave PAW DFT, with one adsorbate in a periodic slab's cell. A learned potential proposed the poses, r²SCAN+rVV10 relaxed the best, and the other functionals took its lowest structure, which they relaxed again on metals and left as it was elsewhere, so another form may be lower in them. Each value is for the lowest structure found in which the adsorbate stays whole, counted from the clean slab and the free adsorbate, and is negative for binding. A member that reacted in every start, or in effect in its lowest structure, is missing. Reactions weren't searched for and no barrier was calculated, so a member with no remark on a lower product may be only metastable too. Members can also differ in their cell, as each one's coverage shows, and unlike surfaces in their slab's thickness and in how fully they're ended."], "members": [{"member": "GeH4", "note": "0.8 per nm²; no bond to the surface; its class is unchecked against measurements", "r²SCAN+rVV10": -0.19, "rev-vdW-DF2": -0.18, "RPBE-D3": -0.18, "HSE06-D3": -0.28, "ωB97M-V": -0.24}, {"member": "AsH3", "note": "0.8 per nm²; no bond to the surface; its class is unchecked against measurements", "r²SCAN+rVV10": -0.2, "rev-vdW-DF2": -0.18, "RPBE-D3": -0.2, "HSE06-D3": -0.28, "ωB97M-V": -0.23}, {"member": "HBr", "note": "0.8 per nm²; no bond to the surface; the search also met a lower product of a reaction, at -1.07 eV in r²SCAN+rVV10; its class is unchecked against measurements", "r²SCAN+rVV10": -0.27, "rev-vdW-DF2": -0.26, "RPBE-D3": -0.27, "HSE06-D3": -0.32, "ωB97M-V": -0.23}], "agreement": {"margin": 0.05, "all methods": {"on_each_member's_sign": {"agree": 3, "disagree": 0}, "on_each_pair's_order": {"agree": 0, "disagree": 0, "too_close_to_tell": 3}}, "rev-vdW-DF2 against r²SCAN+rVV10": {"on_each_member's_sign": {"agree": 3, "disagree": 0}, "on_each_pair's_order": {"agree": 2, "disagree": 0, "too_close_to_tell": 1}, "mean_difference": 0.0133, "mean_absolute_difference_as_percent_of_the_mean_size": 6.1, "mean_absolute_difference_in_changes_between_members_as_percent_of_their_mean_size": 12.5}, "RPBE-D3 against r²SCAN+rVV10": {"on_each_member's_sign": {"agree": 3, "disagree": 0}, "on_each_pair's_order": {"agree": 2, "disagree": 0, "too_close_to_tell": 1}, "mean_difference": 0.00333, "mean_absolute_difference_as_percent_of_the_mean_size": 1.5, "mean_absolute_difference_in_changes_between_members_as_percent_of_their_mean_size": 12.5}, "HSE06-D3 against r²SCAN+rVV10": {"on_each_member's_sign": {"agree": 3, "disagree": 0}, "on_each_pair's_order": {"agree": 0, "disagree": 0, "too_close_to_tell": 3}, "mean_difference": -0.0733, "mean_absolute_difference_as_percent_of_the_mean_size": 33.3, "mean_absolute_difference_in_changes_between_members_as_percent_of_their_mean_size": 50.0}, "ωB97M-V against r²SCAN+rVV10": {"on_each_member's_sign": {"agree": 3, "disagree": 0}, "on_each_pair's_order": {"agree": 0, "disagree": 0, "too_close_to_tell": 3}, "mean_difference": -0.0133, "mean_absolute_difference_as_percent_of_the_mean_size": 18.2, "mean_absolute_difference_in_changes_between_members_as_percent_of_their_mean_size": 112.5}}}]}